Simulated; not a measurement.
{"formula": "SrTiGeO5", "space_group": "C2/c", "property": "infrared spectrum", "method": {"name": "r²SCAN, from the harmonic vibrations at Γ and the Born charges", "program": "dft", "known_error": "In our tests of r²SCAN on 200 measured infrared and Raman lines of 41 crystals, half of the frequencies were within 1.6% and nine in ten within 7%, soft ones worst, but no intensity was compared with a measurement."}, "notes": ["By symmetry, the optical modes are 9Ag + 12Bg, seen in Raman spectra alone; and 11Au + 13Bu, seen in infrared spectra alone.", "Only a few kinds of bond are examined in naming a mode's motion, so it may also stretch others.", "The lines are at their harmonic, transverse frequencies, and a negative one is imaginary. Stability away from Γ wasn't calculated. Intensities are areas, averaged over directions and for a mole of the formula as it's written. A relative one has the largest as 100, and is null where symmetry forbids the line. Brackets give the direction of the field that is absorbed. Only the main shares of the kinetic energy are given.", "The remaining notes are on the crystal's structure and ground state.", "In a wide-gap oxide of Ti, V, Nb, Ta, Mo or W, the gap in r²SCAN is typically 0 to 15% below the measured edge of absorption, by our tests."], "caution": "Some of these results are doubtful; see the notes after them.", "structure": {"cell": {"a": 6.797, "b": 9.082, "c": 7.203, "beta": 113.32}, "sites": [["Sr", "4e", 0, 0.329, 0.25], ["Ti", "4a", 0, 0, 0], ["Ge", "4e", 0, 0.6863, 0.25], ["O", "4e", 0, 0.0583, 0.25], ["O", "8f", 0.0982, 0.2051, 0.6036], ["O", "8f", 0.1943, 0.433, 0.9165]], "relaxed_in": "r²SCAN", "starting_structure": "a guess, made by putting other elements into a known structure and scaling its cell"}, "values": {"infrared_active_lines": 24, "strongest_line_cm-1": null, "as_calculated_for_the_unstable_structure": {"strongest_line_cm-1": null, "its_intensity_km_per_mol": null, "total_intensity_km_per_mol": 11221, "highest_polar_longitudinal_frequency_cm-1": 838, "lines": [{"frequency_cm-1": -106, "symmetry": "Bu (⊥ b)", "relative_intensity": 100, "raman_active": false, "kinetic_energy": "Ti 77%, O 18%", "motion": "stretches Ti–O"}, {"frequency_cm-1": 70, "symmetry": "Bg", "relative_intensity": null, "raman_active": true, "kinetic_energy": "Sr 85%"}, {"frequency_cm-1": 91, "symmetry": "Bu (⊥ b)", "relative_intensity": 3, "raman_active": false, "kinetic_energy": "Sr 61%, O 21%"}, {"frequency_cm-1": 107, "symmetry": "Bg", "relative_intensity": null, "raman_active": true, "kinetic_energy": "O 59%, Ge 35%"}, {"frequency_cm-1": 137, "symmetry": "Ag", "relative_intensity": null, "raman_active": true, "kinetic_energy": "Sr 56%, Ge 24%, O 19%"}, {"frequency_cm-1": 159, "symmetry": "Au (∥ b)", "relative_intensity": 1, "raman_active": false, "kinetic_energy": "Ti 38%, Sr 30%, Ge 18%"}, {"frequency_cm-1": 160, "symmetry": "Bg", "relative_intensity": null, "raman_active": true, "kinetic_energy": "Sr 71%, Ge 16%"}, {"frequency_cm-1": 161, "symmetry": "Bu (⊥ b)", "relative_intensity": 3, "raman_active": false, "kinetic_energy": "Sr 55%, Ge 23%"}, {"frequency_cm-1": 182, "symmetry": "Bu (⊥ b)", "relative_intensity": 12, "raman_active": false, "kinetic_energy": "O 57%, Ti 25%"}, {"frequency_cm-1": 208, "symmetry": "Au (∥ b)", "relative_intensity": 0, "raman_active": false, "kinetic_energy": "O 68%, Sr 19%"}, {"frequency_cm-1": 211, "symmetry": "Ag", "relative_intensity": null, "raman_active": true, "kinetic_energy": "Sr 40%, Ge 36%, O 24%"}, {"frequency_cm-1": 212, "symmetry": "Bg", "relative_intensity": null, "raman_active": true, "kinetic_energy": "O 51%, Ge 25%, Sr 23%"}, {"frequency_cm-1": 227, "symmetry": "Bu (⊥ b)", "relative_intensity": 10, "raman_active": false, "kinetic_energy": "O 69%"}, {"frequency_cm-1": 243, "symmetry": "Bg", "relative_intensity": null, "raman_active": true, "kinetic_energy": "O 51%, Ge 37%"}, {"frequency_cm-1": 252, "symmetry": "Au (∥ b)", "relative_intensity": 29, "raman_active": false, "kinetic_energy": "O 59%, Ti 24%, Sr 16%"}, {"frequency_cm-1": 258, "symmetry": "Bu (⊥ b)", "relative_intensity": 50, "raman_active": false, "kinetic_energy": "O 51%, Ti 46%", "motion": "stretches Ti–O"}, {"frequency_cm-1": 263, "symmetry": "Ag", "relative_intensity": null, "raman_active": true, "kinetic_energy": "O 91%"}, {"frequency_cm-1": 274, "symmetry": "Bu (⊥ b)", "relative_intensity": 8, "raman_active": false, "kinetic_energy": "O 64%, Ti 27%"}, {"frequency_cm-1": 288, "symmetry": "Bg", "relative_intensity": null, "raman_active": true, "kinetic_energy": "O 72%, Ge 26%"}, {"frequency_cm-1": 294, "symmetry": "Au (∥ b)", "relative_intensity": 0, "raman_active": false, "kinetic_energy": "O 61%, Ti 26%"}, {"frequency_cm-1": 319, "symmetry": "Bu (⊥ b)", "relative_intensity": 1, "raman_active": false, "kinetic_energy": "O 70%, Ti 22%"}, {"frequency_cm-1": 325, "symmetry": "Au (∥ b)", "relative_intensity": 21, "raman_active": false, "kinetic_energy": "Ti 66%, O 30%"}, {"frequency_cm-1": 327, "symmetry": "Bg", "relative_intensity": null, "raman_active": true, "kinetic_energy": "O 95%"}, {"frequency_cm-1": 340, "symmetry": "Ag", "relative_intensity": null, "raman_active": true, "kinetic_energy": "O 100%"}, {"frequency_cm-1": 350, "symmetry": "Bu (⊥ b)", "relative_intensity": 26, "raman_active": false, "kinetic_energy": "O 48%, Ge 29%, Ti 19%"}, {"frequency_cm-1": 382, "symmetry": "Ag", "relative_intensity": null, "raman_active": true, "kinetic_energy": "O 90%"}, {"frequency_cm-1": 386, "symmetry": "Au (∥ b)", "relative_intensity": 7, "raman_active": false, "kinetic_energy": "O 77%, Ti 22%"}, {"frequency_cm-1": 403, "symmetry": "Au (∥ b)", "relative_intensity": 0, "raman_active": false, "kinetic_energy": "O 66%, Ge 20%"}, {"frequency_cm-1": 413, "symmetry": "Bu (⊥ b)", "relative_intensity": 20, "raman_active": false, "kinetic_energy": "O 81%", "motion": "stretches Ti–O"}, {"frequency_cm-1": 424, "symmetry": "Ag", "relative_intensity": null, "raman_active": true, "kinetic_energy": "O 96%"}, {"frequency_cm-1": 434, "symmetry": "Bg", "relative_intensity": null, "raman_active": true, "kinetic_energy": "O 84%"}, {"frequency_cm-1": 436, "symmetry": "Au (∥ b)", "relative_intensity": 2, "raman_active": false, "kinetic_energy": "O 89%"}, {"frequency_cm-1": 459, "symmetry": "Bg", "relative_intensity": null, "raman_active": true, "kinetic_energy": "O 94%"}, {"frequency_cm-1": 459, "symmetry": "Bu (⊥ b)", "relative_intensity": 12, "raman_active": false, "kinetic_energy": "O 86%", "motion": "stretches Ti–O"}, {"frequency_cm-1": 485, "symmetry": "Ag", "relative_intensity": null, "raman_active": true, "kinetic_energy": "O 93%"}, {"frequency_cm-1": 560, "symmetry": "Au (∥ b)", "relative_intensity": 6, "raman_active": false, "kinetic_energy": "Ti 72%, O 27%", "motion": "stretches Ti–O"}, {"frequency_cm-1": 664, "symmetry": "Bu (⊥ b)", "relative_intensity": 32, "raman_active": false, "kinetic_energy": "O 83%, Ge 16%", "motion": "stretches Ge–O"}, {"frequency_cm-1": 667, "symmetry": "Bg", "relative_intensity": null, "raman_active": true, "kinetic_energy": "O 91%", "motion": "stretches Ti–O and Ge–O"}, {"frequency_cm-1": 689, "symmetry": "Au (∥ b)", "relative_intensity": 29, "raman_active": false, "kinetic_energy": "O 82%, Ge 17%", "motion": "stretches Ge–O"}, {"frequency_cm-1": 697, "symmetry": "Bg", "relative_intensity": null, "raman_active": true, "kinetic_energy": "O 86%", "motion": "stretches Ge–O"}, {"frequency_cm-1": 716, "symmetry": "Ag", "relative_intensity": null, "raman_active": true, "kinetic_energy": "O 86%", "motion": "stretches Ge–O"}, {"frequency_cm-1": 720, "symmetry": "Bu (⊥ b)", "relative_intensity": 13, "raman_active": false, "kinetic_energy": "O 86%", "motion": "stretches Ge–O"}, {"frequency_cm-1": 792, "symmetry": "Au (∥ b)", "relative_intensity": 0, "raman_active": false, "kinetic_energy": "O 98%", "motion": "stretches Ge–O and Ti–O"}, {"frequency_cm-1": 814, "symmetry": "Ag", "relative_intensity": null, "raman_active": true, "kinetic_energy": "O 100%", "motion": "stretches Ge–O and Ti–O"}, {"frequency_cm-1": 867, "symmetry": "Bg", "relative_intensity": null, "raman_active": true, "kinetic_energy": "O 94%", "motion": "stretches Ti–O"}]}}, "ground_state": {"method": "r²SCAN", "program": "dft", "energy_above_hull_meV_per_atom": 0, "magnetic_order": "none"}, "notes_on_the_results": {"notes": ["The mode at 106i cm⁻¹ would give the strongest line if its frequency were real. No line or strength counts as a value, since the structure is unstable.", "The Born charges, as means over directions and each element's atoms, are 2.51 for Sr, 6.36 for Ti, 3.68 for Ge and −2.51 for O. A line's dipole needn't follow from the mean Born charges, since their principal values run from 4.61 to 8.68 for Ti and from −6.90 to −1.18 for O.", "An imaginary frequency means that in r²SCAN the crystal would distort along that vibration. Moving the atoms along the vibration at 106i cm⁻¹ would lower the space group to Cc."]}, "run_times": {"this_property": ["r²SCAN DFPT Γ-point phonons, permittivity and Born charges with their ground state (16 atoms, 48 k-points, further k-points of its own for the field's response): 50 s on 16 vCPUs (Intel Xeon)."]}}